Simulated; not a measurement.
{"material": "P6₃mc CdSe(10-10) on P-3m1 BaMg₂As₂(10-11)", "family": "junctions of semiconductors and insulators", "design": {"substrate": "BaMg2As2", "film": "CdSe", "fit": 1}, "method": "One abrupt interface between two stoichiometric slabs in vacuum, at 0 K, with the film strained to the substrate. Indices are on the axes of each space group's standard setting. Each crystal was relaxed beforehand in r²SCAN+rVV10 in VASP. The learned potential PET-MAD ranked its faces and endings, and with D3 chose the arrangement, and but for magnetic metals and some other magnets set the film's thinning and inner displacements and each slab's far face, which DFT holds as they are. r²SCAN+rVV10 in our DFT code (PAW, 480 eV, dipole correction) relaxed up to 6 Å on each side of the interface, and the same atoms of each slab alone, for up to three pairs of endings. The values are those of the pair with the highest work of separation less the cost of its two cuts, which is the potential's less what the bare slabs gain in DFT. Band edges are those of the unstrained bulk crystals in HSE06, plus any spin–orbit shift from r²SCAN in VASP, lined up by the atoms' potentials in each slab's middle, and followed to the interface along any field there.", "check_against_measurements": {"summary": "The valence offsets were compared with published measurements on 103 pairs, whatever face was measured, and the conduction offsets on 40, many of them derived from measured gaps. They were 0.91 and 0.93 eV off (root mean square). Half of the valence offsets were within 0.38 eV, but 19 missed by over 1 eV, and the worst by 3.9 eV. Sorted afterwards, those with a face that is said to be made neutral by a partly filled plane, or with a warning of a field, did no better than predicting no change, and those with a gap of over 6 eV were about 1.2 eV off. The work and the dipole are unchecked. About a fifth of the library was added after this comparison: most of its magnets, ordered alloys and semimetals, every crystal of over 24 atoms, and those with Pr, Nd or a noble gas.", "properties": {"valence offset": {"bar": "missed, with a mean error in a change of 0.92 eV, against a bar of 0.35 and 1.76 for predicting no change", "least_change_taken_as_resolved": "0.95 eV"}, "conduction offset": {"bar": "missed, with a mean error in a change of 0.70 eV, against a bar of 0.35 and 1.42 for predicting no change", "least_change_taken_as_resolved": "0.95 eV"}}}, "warnings": ["Nothing tests how far the two crystals would react in time, or whether this interface could be grown. Other faces, endings or oxygen contents can give very different values."], "substrate": {"formula": "BaMg2As2", "space_group": "P-3m1", "lattice_lengths_A": [4.468, 4.468, 7.729], "face": "(10-11)", "cells_in_the_ending": 1, "outer_planes_before_relaxing": "Mg, BaAs at 0.9 Å, As at 1.2 Å, Mg at 2.0 Å", "on_the_relaxed_bare_face": "each element's outermost atom lies at a depth of 0.0 Å for Mg, 0.4 Å for As and 0.5 Å for Ba", "hse06_gap_eV": 1.57, "r2scan_rvv10_gap_without_spin_orbit_coupling_eV": 1.4, "spin_orbit_coupling_included": true, "bare_ionisation_energy_eV": 3.92, "bare_electron_affinity_eV": 2.34}, "film": {"formula": "CdSe", "space_group": "P6_3mc", "lattice_lengths_A": [4.328, 4.328, 7.049], "face": "(10-10)", "cells_in_the_ending": 1, "outer_planes_before_relaxing": "CdSe, CdSe at 1.2 Å", "on_the_relaxed_bare_face": "each element's outermost atom lies at a depth of 0.0 Å for Se and 0.9 Å for Cd", "note": "The lattice lengths are the unstrained crystal's, and the bare levels the strained film's.", "hse06_gap_eV": 1.46, "r2scan_rvv10_gap_without_spin_orbit_coupling_eV": 1.08, "spin_orbit_coupling_included": true, "bare_ionisation_energy_eV": 6.2, "bare_electron_affinity_eV": 4.74}, "fit": "4 cells of CdSe(10-10) on 3 of BaMg₂As₂(10-11), with [2-423] along [1-10-1], in 115.9 Å² and 201 atoms; the film is strained by −0.2% and −4.9% in the plane and +2.7% along its normal", "values": {"valence_offset_eV": -0.62, "conduction_offset_eV": -0.74, "work_of_separation_J_per_m2": 0.62, "shortest_distance_across_A": 2.64, "interface_dipole_eV": 1.66, "alignment": "staggered (type II), with the lower conduction edge in CdSe and the higher valence edge in BaMg₂As₂"}, "standard_errors": {}, "definitions": {"valence_offset_eV": "The film's valence edge less the substrate's.", "conduction_offset_eV": "The film's conduction edge less the substrate's.", "work_of_separation_J_per_m2": "The energy to part the interface into two relaxed slabs, with the film still strained.", "shortest_distance_across_A": "The shortest distance between an atom of the substrate and one of the film.", "interface_dipole_eV": "How far joining raises the film's levels against the substrate's, from where a common vacuum level puts them."}, "search": ["the learned potential PET-MAD, with D3's dispersion, relaxed 32 placings, and has a work of separation of 0.67 J/m² for this one", "BaMg₂As₂ ends, before relaxing and in one cell of its face, in Mg, BaAs at 0.9 Å, As at 1.2 Å, Mg at 2.0 Å", "CdSe ends, before relaxing and in one cell of its face, in CdSe, CdSe at 1.2 Å"], "other_endings": [], "bonding": "shortest distance across 2.64 Å (Se–Mg, the film's atom first); contacts within 1.17 times their covalent radii and 0.7 Å of both atoms' shortest: Se–Mg 1.7 per nm² at 2.64–2.68 Å, Cd–As 3.5 per nm² at 2.72–2.75 Å, Cd–Mg 1.7 per nm² at 3.07–3.22 Å, Se–Ba 2.6 per nm² at 3.20–3.64 Å", "structure": {"cell_A": [[-6.702, -8.643, 0.0], [6.702, -8.643, 0.0], [0.0, 0.0, 60.48]], "symbols": "Mg As Ba As Mg Mg As Ba As Mg Mg As Ba As Mg Mg As Ba As Mg Mg As Ba As Mg Mg As Ba As Mg Mg As Ba As Mg Mg As Ba As Mg Mg As Ba As Mg Mg As Ba As Mg Mg As Ba As Mg Mg As Ba As Mg Mg As Ba As Mg Mg As Ba As Mg Mg As Ba As Mg Mg As Ba As Mg Mg As Ba As Mg Mg As Ba As Mg Mg As Ba As Mg Mg As Ba As Mg Mg As Ba As Mg Cd Se Cd Se Cd Se Cd Se Cd Se Cd Se Cd Se Cd Se Cd Se Cd Se Cd Se Cd Se Cd Se Cd Se Cd Se Cd Se Cd Se Cd Se Cd Se Cd Se Cd Se Cd Se Cd Se Cd Se Cd Se Cd Se Cd Se Cd Se Cd Se Cd Se Cd Se Cd Se Cd Se Cd Se Cd Se Cd Se Cd Se Cd Se Cd Se Cd Se Cd Se Cd Se Cd Se Cd Se Cd Se Cd Se Cd Se Cd Se", "substrate_atoms": 105, "positions_from_the_learned_potential_A": [[-2.24, -5.52, 7.78], [-0.0, -4.24, 8.18], [4.47, -10.37, 8.31], [-2.24, -7.96, 8.64], [-0.0, -6.72, 9.5], [-0.0, -3.8, 10.84], [4.47, -11.14, 11.61], [-0.0, -0.03, 11.87], [-0.0, -6.19, 12.11], [-2.23, -4.9, 12.86], [4.47, -10.69, 14.32], [0.0, -0.76, 15.11], [0.0, -6.93, 15.32], [-2.23, -4.46, 15.52], [0.0, -3.17, 16.32], [-0.0, -0.32, 17.78], [0.0, -7.67, 18.57], [-2.23, -5.2, 18.78], [-0.0, -2.73, 18.98], [4.47, -10.08, 19.78], [-0.0, -7.23, 21.24], [-2.23, -5.94, 22.03], [0.0, -3.46, 22.24], [4.47, -9.64, 22.44], [-2.23, -8.35, 23.24], [-2.23, -5.49, 24.7], [0.02, -4.25, 25.45], [4.48, -10.4, 25.67], [-2.25, -7.91, 25.97], [0.02, -6.66, 26.68], [-0.02, -3.78, 28.08], [4.51, -11.21, 28.78], [-2.26, -8.59, 29.43], [0.04, -6.17, 29.35], [-2.28, -4.89, 30.02], [2.23, -5.52, 7.78], [-2.23, -12.88, 8.18], [-4.47, -10.37, 8.31], [2.23, -7.96, 8.64], [4.47, -6.72, 9.5], [-2.23, -12.44, 10.84], [-4.47, -11.14, 11.61], [-2.24, -8.67, 11.87], [4.47, -6.19, 12.11], [2.23, -4.9, 12.86], [-4.47, -10.69, 14.32], [-2.23, -9.4, 15.11], [4.47, -6.93, 15.32], [2.23, -4.46, 15.52], [-2.23, -11.81, 16.32], [-2.23, -8.96, 17.78], [4.47, -7.67, 18.57], [2.23, -5.2, 18.78], [-2.23, -11.37, 18.98], [-4.47, -10.08, 19.78], [4.47, -7.23, 21.24], [2.23, -5.94, 22.03], [-2.23, -12.11, 22.24], [-4.47, -9.64, 22.44], [2.23, -8.35, 23.24], [2.23, -5.49, 24.7], [-2.24, -12.78, 25.47], [-4.49, -10.35, 25.72], [2.25, -7.91, 25.92], [4.5, -6.59, 26.6], [-2.22, -12.33, 28.11], [-4.57, -11.13, 28.99], [2.39, -8.6, 29.28], [4.59, -6.11, 29.14], [2.41, -5.0, 29.98], [-0.0, -14.16, 7.78], [2.23, -12.88, 8.18], [-0.0, -10.37, 8.31], [-0.0, -16.6, 8.64], [-4.47, -6.72, 9.5], [2.23, -12.44, 10.84], [-0.0, -11.14, 11.61], [2.23, -8.67, 11.87], [-4.47, -6.19, 12.11], [0.0, -13.54, 12.86], [-0.0, -10.69, 14.32], [2.23, -9.4, 15.11], [-4.47, -6.93, 15.32], [-0.0, -13.1, 15.52], [2.23, -11.81, 16.32], [2.23, -8.96, 17.78], [-4.47, -7.67, 18.57], [0.0, -13.84, 18.78], [2.23, -11.37, 18.98], [0.0, -10.08, 19.78], [-4.47, -7.23, 21.24], [0.0, -14.58, 22.03], [2.23, -12.11, 22.24], [-0.0, -9.64, 22.44], [0.0, -16.99, 23.24], [-0.0, -14.14, 24.7], [2.21, -12.86, 25.47], [0.01, -10.33, 25.71], [-0.01, -16.57, 25.89], [-4.52, -6.65, 26.65], [2.25, -12.33, 28.09], [0.05, -11.0, 29.02], [6.54, -8.65, 29.26], [-4.58, -6.14, 29.28], [-0.07, -13.44, 30.02], [-1.85, -10.29, 51.79], [0.5, -10.28, 52.7], [0.98, -12.44, 51.28], [3.65, -12.45, 51.05], [-2.28, -8.12, 48.52], [0.34, -8.12, 48.67], [1.0, -10.28, 47.31], [3.62, -10.28, 47.28], [-2.35, -10.28, 44.74], [0.27, -10.28, 44.77], [1.0, -12.44, 43.46], [3.62, -12.44, 43.43], [-2.35, -8.12, 40.89], [0.27, -8.12, 40.92], [1.0, -10.28, 39.6], [3.62, -10.28, 39.58], [-2.35, -10.28, 37.04], [0.27, -10.28, 37.07], [0.88, -12.45, 35.68], [3.51, -12.42, 35.83], [-2.17, -8.24, 33.8], [0.37, -8.42, 33.33], [0.56, -10.6, 31.7], [3.26, -10.13, 31.93], [-1.85, -5.97, 51.79], [0.5, -5.96, 52.7], [0.98, -8.12, 51.28], [3.65, -8.12, 51.05], [-2.28, -3.8, 48.52], [0.34, -3.8, 48.67], [1.0, -5.96, 47.31], [3.62, -5.96, 47.28], [-2.35, -5.96, 44.74], [0.27, -5.96, 44.77], [1.0, -8.12, 43.46], [3.62, -8.12, 43.43], [-2.35, -3.8, 40.89], [0.27, -3.8, 40.92], [1.0, -5.96, 39.6], [3.62, -5.96, 39.58], [-2.35, -5.96, 37.04], [0.27, -5.96, 37.07], [1.17, -8.12, 35.84], [3.78, -8.11, 35.68], [-2.44, -3.32, 33.4], [0.16, -3.65, 33.22], [0.24, -6.09, 32.09], [2.96, -5.81, 32.41], [4.86, -10.29, 51.79], [0.5, -1.63, 52.7], [0.98, -3.8, 51.28], [-3.05, -12.45, 51.05], [4.42, -8.12, 48.52], [0.34, -16.76, 48.67], [1.0, -1.64, 47.31], [-3.08, -10.28, 47.28], [4.35, -10.28, 44.74], [0.27, -1.64, 44.77], [1.0, -3.8, 43.46], [-3.08, -12.44, 43.43], [4.35, -8.12, 40.89], [0.27, -16.76, 40.92], [1.0, -1.64, 39.6], [-3.08, -10.28, 39.58], [4.35, -10.28, 37.04], [0.27, -1.64, 37.07], [0.98, -3.79, 35.73], [-3.1, -12.43, 35.82], [4.24, -7.99, 33.04], [-6.47, -8.48, 32.86], [1.58, -2.14, 31.64], [-2.63, -10.21, 32.17], [-1.85, -14.61, 51.79], [0.5, -14.6, 52.7], [-5.72, -8.12, 51.28], [-3.05, -8.12, 51.05], [-2.28, -12.44, 48.52], [0.34, -12.44, 48.67], [1.0, -14.6, 47.31], [-3.08, -5.96, 47.28], [4.35, -5.96, 44.74], [0.27, -14.6, 44.77], [-5.7, -8.12, 43.46], [-3.08, -8.12, 43.43], [-2.35, -12.44, 40.89], [0.27, -12.44, 40.92], [1.0, -14.6, 39.6], [-3.08, -5.96, 39.58], [4.35, -5.96, 37.04], [0.27, -14.6, 37.07], [-6.03, -8.14, 35.55], [-3.39, -8.11, 36.0], [-2.28, -12.54, 33.35], [0.31, -12.94, 32.98], [1.63, -15.15, 31.94], [-2.62, -5.87, 32.47]], "relaxed_positions_A": [[-2.24, -5.52, 7.78], [-0.0, -4.24, 8.18], [4.47, -10.37, 8.31], [-2.24, -7.96, 8.64], [-0.0, -6.72, 9.5], [-0.0, -3.8, 10.84], [4.47, -11.14, 11.61], [-0.0, -0.03, 11.87], [-0.0, -6.19, 12.11], [-2.23, -4.9, 12.86], [4.47, -10.69, 14.32], [0.0, -0.76, 15.11], [0.0, -6.93, 15.32], [-2.23, -4.46, 15.52], [0.0, -3.17, 16.32], [0.0, -0.32, 17.78], [0.0, -7.67, 18.57], [-2.23, -5.2, 18.78], [0.0, -2.73, 18.98], [4.47, -10.08, 19.78], [0.0, -7.23, 21.24], [-2.23, -5.94, 22.03], [0.0, -3.46, 22.24], [4.47, -9.64, 22.44], [-2.23, -8.35, 23.24], [-2.23, -5.49, 24.7], [0.02, -4.25, 25.45], [4.47, -10.39, 25.67], [-2.25, -7.91, 25.98], [0.02, -6.65, 26.68], [-0.03, -3.77, 28.08], [4.5, -11.19, 28.77], [-2.26, -8.57, 29.47], [0.04, -6.15, 29.37], [-2.27, -4.86, 30.03], [2.23, -5.52, 7.78], [-2.23, -12.88, 8.18], [-4.47, -10.37, 8.31], [2.23, -7.96, 8.64], [4.47, -6.72, 9.5], [-2.23, -12.44, 10.84], [-4.47, -11.14, 11.61], [-2.24, -8.67, 11.87], [4.47, -6.19, 12.11], [2.23, -4.9, 12.86], [-4.47, -10.69, 14.32], [-2.23, -9.4, 15.11], [4.47, -6.93, 15.32], [2.23, -4.46, 15.52], [-2.23, -11.81, 16.32], [-2.23, -8.96, 17.78], [4.47, -7.67, 18.57], [2.23, -5.2, 18.78], [-2.23, -11.37, 18.98], [-4.47, -10.08, 19.78], [4.47, -7.23, 21.24], [2.23, -5.94, 22.03], [-2.23, -12.11, 22.24], [-4.47, -9.64, 22.44], [2.23, -8.35, 23.24], [2.23, -5.49, 24.7], [-2.23, -12.77, 25.47], [-4.49, -10.35, 25.72], [2.25, -7.91, 25.93], [4.5, -6.59, 26.6], [-2.23, -12.32, 28.11], [-4.58, -11.12, 29.0], [2.39, -8.58, 29.3], [4.58, -6.11, 29.15], [2.4, -4.98, 29.99], [-0.0, -14.16, 7.78], [2.23, -12.88, 8.18], [-0.0, -10.37, 8.31], [-0.0, -16.6, 8.64], [-4.47, -6.72, 9.5], [2.23, -12.44, 10.84], [-0.0, -11.14, 11.61], [2.23, -8.67, 11.87], [-4.47, -6.19, 12.11], [0.0, -13.54, 12.86], [0.0, -10.69, 14.32], [2.23, -9.4, 15.11], [-4.47, -6.93, 15.32], [0.0, -13.1, 15.52], [2.23, -11.81, 16.32], [2.23, -8.96, 17.78], [-4.47, -7.67, 18.57], [0.0, -13.84, 18.78], [2.23, -11.37, 18.98], [0.0, -10.08, 19.78], [-4.47, -7.23, 21.24], [0.0, -14.58, 22.03], [2.23, -12.11, 22.24], [0.0, -9.64, 22.44], [0.0, -16.99, 23.24], [0.0, -14.14, 24.7], [2.2, -12.86, 25.47], [0.01, -10.33, 25.71], [-0.01, -16.58, 25.89], [-4.52, -6.64, 26.65], [2.26, -12.33, 28.09], [0.05, -10.99, 29.03], [6.55, -8.64, 29.26], [-4.58, -6.13, 29.28], [-0.07, -13.44, 29.98], [-1.83, -10.29, 51.8], [0.52, -10.28, 52.71], [1.0, -12.44, 51.29], [3.67, -12.45, 51.06], [-2.26, -8.13, 48.53], [0.35, -8.12, 48.68], [1.02, -10.28, 47.32], [3.64, -10.29, 47.29], [-2.34, -10.29, 44.76], [0.29, -10.28, 44.78], [1.02, -12.44, 43.47], [3.64, -12.45, 43.44], [-2.34, -8.13, 40.9], [0.29, -8.12, 40.93], [1.02, -10.28, 39.61], [3.64, -10.29, 39.59], [-2.34, -10.29, 37.05], [0.29, -10.28, 37.08], [0.9, -12.46, 35.67], [3.52, -12.43, 35.86], [-2.18, -8.23, 33.8], [0.36, -8.43, 33.33], [0.57, -10.61, 31.71], [3.27, -10.16, 31.94], [-1.83, -5.97, 51.8], [0.52, -5.96, 52.71], [1.0, -8.12, 51.29], [3.67, -8.13, 51.06], [-2.26, -3.81, 48.53], [0.35, -3.8, 48.68], [1.02, -5.96, 47.32], [3.64, -5.97, 47.29], [-2.34, -5.97, 44.76], [0.29, -5.96, 44.78], [1.02, -8.12, 43.47], [3.64, -8.13, 43.44], [-2.34, -3.81, 40.9], [0.29, -3.8, 40.93], [1.02, -5.96, 39.61], [3.64, -5.97, 39.59], [-2.34, -5.97, 37.05], [0.29, -5.96, 37.08], [1.18, -8.12, 35.82], [3.8, -8.12, 35.7], [-2.44, -3.35, 33.41], [0.17, -3.65, 33.23], [0.25, -6.09, 32.1], [2.97, -5.83, 32.42], [4.87, -10.29, 51.8], [0.52, -1.64, 52.71], [1.0, -3.8, 51.29], [-3.03, -12.45, 51.06], [4.44, -8.13, 48.53], [0.35, -16.77, 48.68], [1.02, -1.64, 47.32], [-3.06, -10.29, 47.29], [4.37, -10.29, 44.76], [0.29, -1.64, 44.78], [1.02, -3.8, 43.47], [-3.06, -12.45, 43.44], [4.37, -8.13, 40.9], [0.29, -16.77, 40.93], [1.02, -1.64, 39.61], [-3.06, -10.29, 39.59], [4.37, -10.29, 37.05], [0.29, -1.64, 37.08], [0.99, -3.79, 35.73], [-3.08, -12.44, 35.83], [4.24, -8.01, 33.05], [-6.46, -8.46, 32.87], [1.57, -2.11, 31.65], [-2.64, -10.22, 32.19], [-1.83, -14.61, 51.8], [0.52, -14.6, 52.71], [-5.7, -8.12, 51.29], [-3.03, -8.13, 51.06], [-2.26, -12.45, 48.53], [0.35, -12.44, 48.68], [1.02, -14.61, 47.32], [-3.06, -5.97, 47.29], [4.37, -5.97, 44.76], [0.29, -14.61, 44.78], [-5.69, -8.12, 43.47], [-3.06, -8.13, 43.44], [-2.34, -12.45, 40.9], [0.29, -12.44, 40.93], [1.02, -14.61, 39.61], [-3.06, -5.97, 39.59], [4.37, -5.97, 37.05], [0.29, -14.61, 37.08], [-6.01, -8.14, 35.55], [-3.37, -8.12, 36.03], [-2.29, -12.55, 33.35], [0.31, -12.93, 33.02], [1.61, -15.09, 31.94], [-2.62, -5.88, 32.48]], "largest_force_eV_per_A": 0.027}, "run_times": ["structure search with the learned potential PET-MAD and D3 (201 atoms): 248 s on 16 vCPUs (AMD EPYC).", "r²SCAN+rVV10 potentials and edges of a bulk crystal in our DFT code, 2 runs (4 to 5 atoms): 4 to 6 s each on 16 vCPUs (AMD EPYC).", "HSE06 band edges of a bulk crystal in our DFT code, 2 runs (4 to 5 atoms): 6 to 26 s each on 16 vCPUs (AMD EPYC, Intel Xeon).", "r²SCAN+rVV10 relaxation of a slab in our DFT code, 3 runs (96 to 201 atoms): 90 to 972 s each on 16 vCPUs (AMD EPYC, Intel Xeon).", "r²SCAN+rVV10 single point of a slab in our DFT code, 3 runs (96 to 201 atoms): 70 to 340 s each on 16 vCPUs (AMD EPYC)."]}